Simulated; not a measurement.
{"property": "nucleation of a metal on a surface: a small cluster, flat against heaped", "metal": "In", "atoms": 5, "substrate": "bare tetragonal W₂N(001), of the β-Mo₂N type", "series": ["In clusters on bare tetragonal W₂N(001), of the β-Mo₂N type, by the number of atoms", "Clusters of 5 atoms on bare tetragonal W₂N(001), of the β-Mo₂N type, by the metal", "Clusters of 5 In atoms, by the substrate"], "slab": "The slab was cut from the bulk crystal, with 4 atomic layers. The lowest 2 are held at the bulk's places. Its cell has 96 atoms. This ordered crystal is a model of the cubic phase, whose N atoms are disordered. So a structure in which the slab's atoms have moved far can count some of that gain as binding.", "method": "Plane-wave PAW DFT, with a dipole correction, a 3×3 k-mesh and 0.15 eV of Gaussian smearing, from which the energies are extrapolated to none. PBEsol (cutoff 510 eV) chose the structures. r²SCAN+rVV10 (510 eV) and RPBE (510 eV) relaxed those again wherever they give a value, with no wider search. All are on r²SCAN+rVV10's lattice. In the DFT code each final energy had a search for lower electronic states with collinear spins, which doesn't try every magnetic order. There is no spin–orbit, zero-point or thermal term, and no vibrations were calculated. The free atom is in each method's lowest state, which needn't be the real atom's.", "search": "The learned potentials PET-MAD-S v1.6.0 and PET-OMat-S v1.0.0 (with D3) and a third one relaxed 470 random, grown and altered starts, and any that split or came within 4.3 Å of its periodic image was dropped. PBEsol at 450 eV on a 2×2 k-mesh shifted off Γ began to relax 21 of their low structures, and went on with 6, of which 2 had the full settings. A potential also chose some of the relaxations' steps, but every structure here ends on DFT's own forces (at most 0.06 eV/Å, or 0.08 in the other relaxed methods).", "definitions": "A cluster is heaped if an atom sits on top of others, or stands over 1.2 Å above one and clearly further from the slab, so an upright one counts. Any other is called flat, and can be tilted, puckered or even three-dimensional. Either may be a saddle. One under which a bond of the slab has parted counts apart, as reacted. Reactions, alloying and defects weren't searched for. But for their difference, the energies are of the lower of flat and heaped, and a positive binding is a gain.", "known_errors": "This method missed our own marks against measurements. In r²SCAN+rVV10, dimers' binding on metals had a median error of 47% (0.09 eV; always guessing the measured median gives 34%), too strong in 6 of 14, with the right sign in 10 of 11 changes over 0.1 eV. Lone atoms' binding, nearly all on metals, had a median error of 26% (0.53 eV; always guessing the measured median gives 15%), too strong in 21 of 26, with the right sign in 48 of 62 changes over 0.1 eV. Whether the flat cluster of six is the lower gave the observed wetting in 50 of 59 pairs, and wrongly said 'wets' in 9 and 'does not wet' in 0, while guessing that metals alone are wetted gets 50. No nitride, silica or passivated face was among these. A search of twice the effort from another seed, on 25 random pairs of this sort, ended over 0.1 eV lower for 8 of 129 structures and as much higher for 1 (by at most 1.2 eV, or 11% of that one's binding against free atoms). It found 6 forms that the first hadn't, and missed 3. With a denser mesh (and a metal one layer thicker) or a wider sheet, the binding per atom of 12 clusters of four against free atoms moved by at most 0.09 eV (2%). Heaped less flat moved by at most 0.11 eV (10% of its mean size), but for one case whose new search missed the lowest heap, by 2.0 eV.", "doubts": ["Some of these results are doubtful; see the notes after them."], "energies_eV": {"heaped less flat, for the whole cluster (positive if flat is lower)": {"PBEsol": 0.69, "r²SCAN+rVV10": 0.77, "RPBE": 0.42}, "binding per atom, against lone adatoms": {"PBEsol": -0.01, "r²SCAN+rVV10": 0.02, "RPBE": 0.01}, "binding of the last atom, against a lone adatom": {"PBEsol": 0.02, "r²SCAN+rVV10": 0.03, "RPBE": 0.04}, "binding per atom, against free atoms": {"PBEsol": 3.5, "r²SCAN+rVV10": 3.53, "RPBE": 2.51}, "binding against two clusters, of 3 and 2 atoms": {"PBEsol": 0.39, "r²SCAN+rVV10": 0.29, "RPBE": 0.28}}, "agreement_on_the_sign": {"heaped less flat, for the whole cluster (positive if flat is lower)": "all 3 methods agree", "binding per atom, against lone adatoms": "too close to tell, as a value is within 0.04 eV of zero"}, "structures_in_PBEsol": {"surface_cell_ang": [[12.1, 0.0], [0.0, 12.1]], "flat": {"shape": "planar", "raised_atoms": 0, "distances_between_neighbours_ang": [3.1, 3.1, 3.1, 3.1], "each_atom's_nearest_in_the_slab_ang": ["N 2.72", "W 2.83, W 2.90, W 2.94, W 2.95", "W 2.83, W 2.90, W 2.94, W 2.95", "W 2.83, W 2.90, W 2.94, W 2.95", "W 2.83, W 2.90, W 2.94, W 2.95"], "heights_over_the_clean_slab's_highest_atom_but_H_ang": [2.37, 1.69, 1.69, 1.69, 1.69], "largest_move_of_a_slab_atom_but_H_ang": 0.35, "bader_charge_e": 0.08, "atoms'_Hirshfeld_moments_muB": [0.0, 0.0, 0.0, 0.0, 0.0], "moment_of_the_cell_muB": 0.0, "work_function_eV": 4.25, "binding_within_the_cluster_lifted_off_and_frozen_eV": 6.31, "binding_of_that_frozen_cluster_to_the_slab_eV": 11.18, "distance_to_its_periodic_image_ang": 6.1, "atoms_from_its_middle_ang": ["In 0.00 0.00 0.54", "In 0.05 -3.02 -0.14", "In -3.02 0.05 -0.14", "In 3.02 -0.05 -0.14", "In -0.05 3.02 -0.14"], "nearest_slab_atoms_ang": ["N 0.00 0.00 -2.18", "W 1.53 -4.47 -2.07", "W -1.53 4.47 -2.07", "W -4.47 1.53 -2.07", "W 4.47 -1.53 -2.07", "W -1.65 -1.65 -2.04", "W 1.65 1.65 -2.04", "W 1.47 -1.47 -2.19", "W -1.47 1.47 -2.19", "W -4.56 -1.47 -2.14", "W -1.47 -4.56 -2.14", "W 1.47 4.56 -2.14", "W 4.56 1.47 -2.14"]}, "heaped": {"shape": "three-dimensional", "raised_atoms": 1, "distances_between_neighbours_ang": [2.81, 2.84, 3.0, 3.08, 3.28, 3.88], "each_atom's_nearest_in_the_slab_ang": ["W 2.86, W 2.89, W 2.94, W 2.97", "N 2.56", "W 2.89, W 2.90, W 2.93, W 3.04", "W 2.88, W 2.90, W 2.91, W 3.01", "W 3.82"], "heights_over_the_clean_slab's_highest_atom_but_H_ang": [1.7, 2.12, 1.75, 1.74, 3.5], "largest_move_of_a_slab_atom_but_H_ang": 0.31, "bader_charge_e": 0.1, "atoms'_Hirshfeld_moments_muB": [0.0, 0.0, 0.0, 0.0, 0.0], "moment_of_the_cell_muB": 0.0, "work_function_eV": 4.19, "binding_within_the_cluster_lifted_off_and_frozen_eV": 6.64, "binding_of_that_frozen_cluster_to_the_slab_eV": 10.15, "distance_to_its_periodic_image_ang": 6.0, "atoms_from_its_middle_ang": ["In 0.74 -3.29 -0.46", "In 1.53 -0.34 -0.04", "In 0.76 2.82 -0.41", "In -2.33 -0.33 -0.42", "In -0.70 1.13 1.34"], "nearest_slab_atoms_ang": ["N 0.72 -0.27 -2.47", "W 2.24 -4.75 -2.40", "W -0.91 -1.89 -2.38", "W -0.80 4.22 -2.41", "W 2.20 4.27 -2.47", "W -3.82 -1.74 -2.47", "W -3.79 1.22 -2.40", "W 2.36 1.36 -2.37", "W -0.75 -4.82 -2.48", "W 2.23 -1.76 -2.52", "W -0.77 1.21 -2.48"]}}, "lone_adatom": {"binding_against_the_free_atom_eV": {"PBEsol": 3.51, "r²SCAN+rVV10": 3.51, "RPBE": 2.5}, "in_PBEsol": {"each_atom's_nearest_in_the_slab_ang": ["W 2.86, W 2.86, W 2.90, W 2.90"], "heights_over_the_clean_slab's_highest_atom_but_H_ang": [1.65], "largest_move_of_a_slab_atom_but_H_ang": 0.08, "bader_charge_e": -0.03, "atoms'_Hirshfeld_moments_muB": [0.0], "moment_of_the_cell_muB": 0.0, "work_function_eV": 4.13}}, "free_atom's_unpaired_electrons": {"PBEsol": 1.0, "r²SCAN+rVV10": 1.0, "RPBE": 1.0}, "clean_slab_in_PBEsol": {"work_function_eV": 4.0}, "other_runs": "Those of the lone adatom, the clean slab and the other references are in this pair's record of two atoms, and each smaller cluster's in its own.", "notes_on_the_results": {"doubts": ["The program questioned the state or energy of the flat cluster of 4 in r²SCAN+rVV10 (unconfirmed_state), the heaped cluster of 4 in r²SCAN+rVV10 (unconfirmed_state), the flat cluster in r²SCAN+rVV10 (unconfirmed_state) and the heaped cluster in r²SCAN+rVV10 (unconfirmed_state).", "The clean slab is magnetic in r²SCAN+rVV10, which may be an artefact, and the energies there include whatever of that magnetism the metal quenches."]}, "run_times": ["relaxations with a learned potential, and not DFT, 5 runs (101 atoms): 1 to 19 s each on one shared H100.", "search for a cluster's structures on the learned potential PET-MAD-S v1.6.0 (101 atoms): 702 s on 8 vCPUs (AMD EPYC).", "search for a cluster's structures on the learned potential PET-OMat-S v1.0.0 (101 atoms): 299 s on 8 vCPUs (Intel Xeon).", "PBEsol points of a first look at a cluster, in the DFT code, 8 runs (101 atoms): 80 to 137 s each on 8 vCPUs (AMD EPYC, Intel Xeon).", "PBEsol points of a first look at a cluster (first steps chosen on PET-OMat-S v1.0.0, corrected to them), in the DFT code, 8 runs (101 atoms): 99 to 204 s each on 8 vCPUs (AMD EPYC, AMD EPYC 9755, Intel Xeon).", "PBEsol points of a first look at a cluster (first steps chosen on PET-MAD-S v1.6.0, corrected to them), in the DFT code, 5 runs (101 atoms): 101 to 289 s each on 8 vCPUs (AMD EPYC, AMD EPYC 9755, Intel Xeon).", "PBEsol points that relax a cluster (first steps chosen on PET-OMat-S v1.0.0, corrected to them), in the DFT code, 3 runs (101 atoms): 113 to 207 s each on 8 vCPUs (AMD EPYC, AMD EPYC 9755).", "PBEsol points that relax a cluster (first steps chosen on PET-MAD-S v1.6.0, corrected to them), in the DFT code, 2 runs (101 atoms): 162 to 202 s each on 8 vCPUs (AMD EPYC, Intel Xeon).", "PBEsol points that relax a cluster, with the search for lower states (first steps chosen on PET-OMat-S v1.0.0, corrected to them), in the DFT code, 2 runs (101 atoms): 456 to 616 s each on 32 vCPUs (AMD EPYC, Intel Xeon).", "r²SCAN+rVV10 points that relax a cluster, with the search for lower states (first steps chosen on PET-OMat-S v1.0.0, corrected to them), in the DFT code, 2 runs (101 atoms): 2,782 to 2,804 s each on 32 vCPUs (AMD EPYC).", "RPBE points that relax a cluster, with the search for lower states (first steps chosen on PET-OMat-S v1.0.0, corrected to them), in the DFT code, 2 runs (101 atoms): 478 to 498 s each on 32 vCPUs (AMD EPYC, Intel Xeon).", "PBEsol single points of a cluster lifted off its slab, with the search for lower states, in the DFT code, 2 runs (5 atoms): 70 to 167 s each on 8 vCPUs (AMD EPYC 9755, Intel Xeon)."]}